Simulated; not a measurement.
{"series": "Wet etching by HF₂⁻, with no further water molecules: Ge(GeH₃)–GeH₃, with H or OH on the centre", "what_changes": "the number of OH groups on the centre", "about": "These values are gathered from the members' own records, and the series may have further members that aren't given here. A pair of members is compared in the methods that have both. The methods disagree on it if two put it in opposite orders, each by more than any stated margin, and it's otherwise too close to tell if one is within that margin. Signs are counted likewise. A percentage is null where the mean size is within the margin. Agreement between methods doesn't show that they're right.", "quantities": [{"quantity": "the free-energy barrier at 25 °C, in kJ/mol, as the largest rise from the separate reactants, their complex or an intermediate", "methods_and_checks": ["Each cluster is a free molecule, whose name gives the bond that breaks after a dash, or as atoms 1 and 2 of its SMILES, and one step's rate isn't a film's etch rate. The functionals' values are def2-TZVPD single points by PySCF 2.15.1, in SMD water unless another continuum is named, on B3LYP-D4's structures, which a learned potential proposed, and with B3LYP-D4's vibrations. Any CCSD(T) is Psi4 1.11's DLPNO, with MP2's correction to the basis limit and ωB97M-V's solvation. The separate reactants are the cluster alone, and the etchant with its waters, each at 1 mol/L but for water, which is pure. Every method's barrier is along the path whose top is the lowest found by ωB97M-V, though it may start from a minimum beside that path, and every method's highest free energy is on that same path, which needn't be the lowest by the other methods. These calculations missed their check against measurements. ωB97M-V's barriers are 13 kJ/mol (17%) off on average for molecules in water, and order 49 of 53 clearly different pairs rightly, but its differences are about as far off as the measured ones are large. Against films' etch rates it's 27 kJ/mol (30%) off for Si, Ge and their compounds, and 44 (54%) too low for metals' oxides. It orders only 24 of 35 clear pairs of films rightly, and wrongly makes nitride faster than silica in dilute HF, and Ge slower than Si in H₂O₂.", "The continuum alone hydrates a small ion too weakly, so with few waters the separate reactants lie too high, by tens of kJ/mol where there are none, and the levels above them are too low. The barrier can still be much higher, with so little water to carry a proton or hydrate the group that leaves."], "members": [{"member": "GeH₂(GeH₃)–GeH₃", "note": "Direct.", "ωB97M-V": 131.8, "PBE0-D3(BJ)": 135.7, "r²SCAN-D4": 129.1, "LC-ωPBE-D3(BJ)": 151.6, "ωB97M-V in C-PCM": 130.2}, {"member": "Ge(GeH₃)(OH)₂–GeH₃", "note": "Associative. Its record lists a doubt.", "ωB97M-V": 101.6, "PBE0-D3(BJ)": 103.3, "r²SCAN-D4": 96.4, "LC-ωPBE-D3(BJ)": 120.6, "ωB97M-V in C-PCM": 95.5}], "agreement": {"margin": 4.0, "all methods": {"on_each_member's_sign": {"agree": 2, "disagree": 0}, "on_each_pair's_order": {"agree": 1, "disagree": 0}}, "PBE0-D3(BJ) against ωB97M-V": {"on_each_member's_sign": {"agree": 2, "disagree": 0}, "on_each_pair's_order": {"agree": 1, "disagree": 0}, "mean_difference": 2.8, "mean_absolute_difference_as_percent_of_the_mean_size": 2.4, "mean_absolute_difference_in_changes_between_members_as_percent_of_their_mean_size": 7.3}, "r²SCAN-D4 against ωB97M-V": {"on_each_member's_sign": {"agree": 2, "disagree": 0}, "on_each_pair's_order": {"agree": 1, "disagree": 0}, "mean_difference": -3.95, "mean_absolute_difference_as_percent_of_the_mean_size": 3.4, "mean_absolute_difference_in_changes_between_members_as_percent_of_their_mean_size": 8.3}, "LC-ωPBE-D3(BJ) against ωB97M-V": {"on_each_member's_sign": {"agree": 2, "disagree": 0}, "on_each_pair's_order": {"agree": 1, "disagree": 0}, "mean_difference": 19.4, "mean_absolute_difference_as_percent_of_the_mean_size": 16.6, "mean_absolute_difference_in_changes_between_members_as_percent_of_their_mean_size": 2.6}, "ωB97M-V in C-PCM against ωB97M-V": {"on_each_member's_sign": {"agree": 2, "disagree": 0}, "on_each_pair's_order": {"agree": 1, "disagree": 0}, "mean_difference": -3.85, "mean_absolute_difference_as_percent_of_the_mean_size": 3.3, "mean_absolute_difference_in_changes_between_members_as_percent_of_their_mean_size": 14.9}}}, {"quantity": "the path's highest free energy above the separate reactants at 25 °C, in kJ/mol", "methods_and_checks": ["Each cluster is a free molecule, whose name gives the bond that breaks after a dash, or as atoms 1 and 2 of its SMILES, and one step's rate isn't a film's etch rate. The functionals' values are def2-TZVPD single points by PySCF 2.15.1, in SMD water unless another continuum is named, on B3LYP-D4's structures, which a learned potential proposed, and with B3LYP-D4's vibrations. Any CCSD(T) is Psi4 1.11's DLPNO, with MP2's correction to the basis limit and ωB97M-V's solvation. The separate reactants are the cluster alone, and the etchant with its waters, each at 1 mol/L but for water, which is pure. Every method's barrier is along the path whose top is the lowest found by ωB97M-V, though it may start from a minimum beside that path, and every method's highest free energy is on that same path, which needn't be the lowest by the other methods. These calculations missed their check against measurements. ωB97M-V's barriers are 13 kJ/mol (17%) off on average for molecules in water, and order 49 of 53 clearly different pairs rightly, but its differences are about as far off as the measured ones are large. Against films' etch rates it's 27 kJ/mol (30%) off for Si, Ge and their compounds, and 44 (54%) too low for metals' oxides. It orders only 24 of 35 clear pairs of films rightly, and wrongly makes nitride faster than silica in dilute HF, and Ge slower than Si in H₂O₂.", "The continuum alone hydrates a small ion too weakly, so with few waters the separate reactants lie too high, by tens of kJ/mol where there are none, and the levels above them are too low. The barrier can still be much higher, with so little water to carry a proton or hydrate the group that leaves."], "members": [{"member": "GeH₂(GeH₃)–GeH₃", "ωB97M-V": 131.8, "PBE0-D3(BJ)": 135.7, "r²SCAN-D4": 129.1, "LC-ωPBE-D3(BJ)": 151.6, "ωB97M-V in C-PCM": 130.2}, {"member": "Ge(GeH₃)(OH)₂–GeH₃", "ωB97M-V": 101.6, "PBE0-D3(BJ)": 103.3, "r²SCAN-D4": 93.5, "LC-ωPBE-D3(BJ)": 120.6, "ωB97M-V in C-PCM": 95.5}], "agreement": {"margin": 4.0, "all methods": {"on_each_member's_sign": {"agree": 2, "disagree": 0}, "on_each_pair's_order": {"agree": 1, "disagree": 0}}, "PBE0-D3(BJ) against ωB97M-V": {"on_each_member's_sign": {"agree": 2, "disagree": 0}, "on_each_pair's_order": {"agree": 1, "disagree": 0}, "mean_difference": 2.8, "mean_absolute_difference_as_percent_of_the_mean_size": 2.4, "mean_absolute_difference_in_changes_between_members_as_percent_of_their_mean_size": 7.3}, "r²SCAN-D4 against ωB97M-V": {"on_each_member's_sign": {"agree": 2, "disagree": 0}, "on_each_pair's_order": {"agree": 1, "disagree": 0}, "mean_difference": -5.4, "mean_absolute_difference_as_percent_of_the_mean_size": 4.6, "mean_absolute_difference_in_changes_between_members_as_percent_of_their_mean_size": 17.9}, "LC-ωPBE-D3(BJ) against ωB97M-V": {"on_each_member's_sign": {"agree": 2, "disagree": 0}, "on_each_pair's_order": {"agree": 1, "disagree": 0}, "mean_difference": 19.4, "mean_absolute_difference_as_percent_of_the_mean_size": 16.6, "mean_absolute_difference_in_changes_between_members_as_percent_of_their_mean_size": 2.6}, "ωB97M-V in C-PCM against ωB97M-V": {"on_each_member's_sign": {"agree": 2, "disagree": 0}, "on_each_pair's_order": {"agree": 1, "disagree": 0}, "mean_difference": -3.85, "mean_absolute_difference_as_percent_of_the_mean_size": 3.3, "mean_absolute_difference_in_changes_between_members_as_percent_of_their_mean_size": 14.9}}}]}